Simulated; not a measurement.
{"material": "amorphous Si₆₄Al₂₈Ti₈ oxynitride with 12% N", "family": "silicate, aluminate and oxynitride glasses", "design": {"Al": 28, "Mg": 0, "Sr": 0, "La": 0, "Y": 0, "Sc": 0, "Ta": 0, "Ti": 8, "nitrogen": 12}, "nominal_atomic_percent": {"Si": 23.23, "Al": 10.16, "Ti": 2.9, "O": 56.05, "N": 7.64}, "method": "One small cell of this glass, which a learned potential quenched from the melt. r²SCAN in the DFT code relaxed the atoms without spin, in a cell whose volume the potential had set, and HSE06 was run on the result. A gap lies between a cell's highest filled and lowest empty levels at Γ, so tail and defect states count. The formation energy is from the elements' crystals and O₂ and N₂ molecules, with no correction. The quench is many orders of magnitude faster than any real melt's, and the glass has no hydrogen or pores, so a deposited film may be denser or lighter. This composition may crystallise, unmix or lose nitrogen when it is really melted.", "check_against_measurements": "None of these values has been checked against measurements.", "atoms_in_the_cell": {"Al": 8, "N": 6, "O": 45, "Si": 19, "Ti": 2}, "shows_crystalline_order": false, "formation_energy_ev_per_atom": -2.697, "r2scan_gap_ev": 2.151, "hse06_gap_ev": 3.339, "relaxation": {"converged": true, "steps": 6, "energy_change_ev": -0.147, "largest_force_left_ev_per_angstrom": 0.037}, "structure_from_the_learned_potential": {"cubic_cell_side_angstrom": 10.276, "positions_angstrom": {"Al": [[1.212, 4.274, 7.246], [9.535, 5.955, 6.996], [1.33, 6.54, 4.874], [8.732, 2.59, 2.786], [5.621, 3.515, 2.922], [0.802, 9.815, 8.701], [5.196, 3.671, 6.173], [9.381, 2.483, 7.331]], "N": [[3.494, 3.006, 6.583], [0.96, 0.258, 5.301], [2.493, 8.575, 1.593], [6.161, 4.962, 1.855], [1.717, 6.046, 0.246], [0.953, 6.043, 7.635]], "O": [[10.231, 7.848, 1.364], [4.551, 8.425, 3.681], [1.931, 8.024, 5.682], [4.406, 6.873, 1.6], [3.792, 9.882, 5.74], [8.273, 7.573, 2.991], [4.875, 2.507, 1.776], [0.908, 2.412, 7.29], [7.009, 7.355, 5.198], [5.708, 6.518, 9.633], [5.846, 5.217, 6.477], [5.498, 9.06, 9.258], [8.759, 1.945, 8.821], [2.108, 3.895, 8.814], [7.729, 8.764, 0.652], [6.407, 2.476, 6.295], [0.903, 8.196, 9.14], [3.144, 0.764, 1.5], [9.551, 4.189, 6.893], [6.443, 0.106, 4.998], [1.918, 4.76, 5.352], [8.723, 1.672, 1.33], [2.197, 0.004, 7.616], [9.792, 9.933, 7.512], [9.697, 6.631, 5.211], [2.289, 2.308, 4.1], [8.894, 9.143, 5.045], [5.49, 7.702, 7.129], [3.739, 1.921, 9.518], [7.102, 2.444, 3.762], [7.988, 6.569, 7.454], [3.343, 7.296, 8.624], [2.377, 3.283, 1.072], [1.094, 0.309, 10.228], [4.102, 4.738, 0.008], [0.951, 0.333, 2.641], [9.955, 2.191, 3.898], [7.573, 3.62, 0.039], [8.655, 1.333, 5.954], [1.497, 6.525, 3.122], [6.762, 0.865, 10.178], [5.305, 9.399, 1.488], [4.503, 3.797, 4.385], [8.71, 4.259, 2.396], [8.282, 6.194, 0.679]], "Si": [[6.629, 6.577, 6.632], [4.922, 7.638, 8.734], [1.435, 7.168, 1.618], [3.607, 2.158, 0.88], [7.737, 4.753, 1.226], [9.685, 10.215, 5.953], [0.998, 1.299, 3.929], [2.939, 3.458, 5.01], [4.152, 8.396, 2.069], [2.485, 4.53, 0.021], [7.121, 1.575, 5.208], [1.719, 6.869, 8.902], [1.812, 10.158, 1.338], [6.368, 9.613, 0.274], [2.206, 9.592, 6.049], [5.148, 5.741, 0.727], [8.637, 7.616, 1.383], [8.529, 7.649, 4.562], [7.971, 2.005, 10.218]], "Ti": [[5.261, 9.001, 5.211], [2.692, 2.053, 8.002]]}}, "structure_relaxed_by_dft": {"cubic_cell_side_angstrom": 10.276, "positions_angstrom": {"Al": [[1.164, 4.286, 7.281], [9.515, 5.98, 7.039], [1.314, 6.546, 4.893], [8.782, 2.586, 2.764], [5.629, 3.534, 2.91], [0.791, 9.81, 8.7], [5.219, 3.661, 6.19], [9.387, 2.481, 7.342]], "N": [[3.535, 2.974, 6.598], [0.968, 0.262, 5.275], [2.477, 8.592, 1.592], [6.173, 4.973, 1.843], [1.702, 6.057, 0.248], [0.959, 6.063, 7.624]], "O": [[10.218, 7.865, 1.384], [4.541, 8.423, 3.682], [1.927, 8.034, 5.689], [4.357, 6.862, 1.622], [3.796, 9.882, 5.735], [8.271, 7.52, 2.985], [4.874, 2.536, 1.768], [0.92, 2.419, 7.285], [7.003, 7.358, 5.199], [5.686, 6.536, 9.657], [5.892, 5.201, 6.466], [5.488, 9.064, 9.25], [8.772, 1.904, 8.82], [2.077, 3.898, 8.831], [7.718, 8.733, 0.647], [6.428, 2.458, 6.289], [0.866, 8.194, 9.15], [3.182, 0.757, 1.444], [9.544, 4.197, 6.936], [6.428, 0.103, 4.971], [1.939, 4.748, 5.384], [8.758, 1.649, 1.325], [2.199, 10.257, 7.613], [9.806, 9.895, 7.474], [9.682, 6.622, 5.236], [2.319, 2.314, 4.097], [8.923, 9.128, 5.007], [5.464, 7.677, 7.125], [3.734, 1.977, 9.503], [7.126, 2.431, 3.745], [7.971, 6.593, 7.483], [3.325, 7.329, 8.647], [2.35, 3.274, 1.078], [1.093, 0.326, 10.207], [4.077, 4.74, 0.043], [0.98, 0.395, 2.604], [9.983, 2.219, 3.916], [7.582, 3.586, 0.049], [8.654, 1.315, 5.931], [1.479, 6.544, 3.138], [6.767, 0.852, 10.196], [5.31, 9.372, 1.482], [4.523, 3.796, 4.408], [8.713, 4.253, 2.387], [8.315, 6.172, 0.654]], "Si": [[6.629, 6.589, 6.637], [4.904, 7.644, 8.741], [1.419, 7.173, 1.627], [3.601, 2.188, 0.881], [7.745, 4.746, 1.212], [9.694, 10.208, 5.924], [1.019, 1.315, 3.918], [2.954, 3.457, 5.029], [4.138, 8.399, 2.049], [2.464, 4.534, 0.043], [7.124, 1.567, 5.184], [1.702, 6.886, 8.915], [1.822, 10.182, 1.308], [6.369, 9.598, 0.263], [2.197, 9.593, 6.057], [5.128, 5.748, 0.74], [8.628, 7.59, 1.375], [8.525, 7.629, 4.553], [7.988, 1.983, 10.227]], "Ti": [[5.242, 9.009, 5.19], [2.684, 2.074, 8.023]]}}, "run_times": ["a learned potential's quench at 7 K/ps in LAMMPS, 4 melts to a run, 4 runs (397 to 402 atoms): 3,703 to 4,072 s each on 4 vCPUs (AMD EPYC).", "a learned potential's quench of 6 small cells in LAMMPS (80 atoms): 193 s on 4 vCPUs (AMD EPYC).", "r²SCAN relaxation, 6 runs (77 to 80 atoms): 20 to 100 s each on 16 vCPUs (AMD EPYC, Intel Xeon).", "r²SCAN single point, 6 runs (77 to 80 atoms): 5 to 13 s each on 16 vCPUs (AMD EPYC, Intel Xeon).", "HSE06 single point, 6 runs (77 to 80 atoms): 12 to 29 s each on 16 vCPUs (AMD EPYC, Intel Xeon)."]}